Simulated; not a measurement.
{"formula": "CmCd3P3", "space_group": "P6_3/mmc", "property": "Bader charges", "method": {"name": "r²SCAN, with Bader's analysis of the density", "program": "our DFT code", "known_error": "In our tests on over 100 crystals, our DFT code's and VASP's mean charges of an element differed by 0.01 e in the median, and by about 0.3 e at most, in perchlorates, where our DFT code's match a calculation with all the electrons."}, "notes": ["Sites are numbered by element in the order of the structure's list, and are given only where an element's atoms differ by 0.05 e or more.", "A Bader charge is not an oxidation state: in a salt it's usually smaller, and in an alloy it also counts how the atoms share the space.", "Our own script averages the atoms' charges, and gives any maximum of the density on a bond between two like atoms of a non-metal or metalloid to those atoms.", "The values leave out spin–orbit coupling.", "The remaining notes are on the crystal's structure and ground state.", "Nearly all the compounds of Cm from which the hull is built are copies of like elements' compounds, so a missing competing phase is likelier than usual.", "r²SCAN can choose the wrong magnetic order, or give one to a crystal that really has none."], "structure": {"cell": {"a": 4.26, "c": 21.01}, "sites": [["Cm", "2a", 0, 0, 0], ["Cd", "2c", "1/3", "2/3", 0.25], ["Cd", "4f", "1/3", "2/3", 0.6265], ["P", "2d", "1/3", "2/3", 0.75], ["P", "4f", "1/3", "2/3", 0.0759]], "relaxed_in": "r²SCAN", "starting_structure": "a guess, made by putting other elements into another crystal's structure, with its cell estimated from like compounds, by learned potentials and a fit to DFT's volumes"}, "values": {"mean_charges_e": {"Cm": 1.66, "Cd": 0.62, "P": -1.17}, "charges_of_unlike_sites_e": {"P1": -0.9, "P2": -1.3}, "mean_basin_volumes_Å3": {"Cm": 20.4, "Cd": 21.3, "P": 26.9}}, "ground_state": {"method": "r²SCAN", "program": "our DFT code", "energy_above_hull_meV_per_atom": 0, "magnetic_order": "antiferromagnetic"}, "notes_on_the_results": {"notes": ["The remaining notes are on the crystal's structure and ground state.", "At its size, the gap in r²SCAN is typically 20 to 40% too narrow, by our tests, and can be under half the real one."]}, "run_times": {"this_property": ["Our DFT code, r²SCAN single point with Bader charges (28 atoms, 100 k-points, spin-polarised): 2.3 min on 16 vCPUs (Intel Xeon)."]}}